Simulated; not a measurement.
{"material": "Pnma PtSi(011) on P-3m1 CaMg₂Sb₂(10-11)", "family": "metals on semiconductors and insulators", "design": {"substrate": "CaMg2Sb2", "film": "PtSi", "fit": 1}, "method": "One abrupt interface between two stoichiometric slabs in vacuum, at 0 K, with the film strained to the substrate. Indices are on the axes of each space group's standard setting. Each crystal was relaxed beforehand in r²SCAN+rVV10 in VASP. The learned potential PET-MAD ranked its faces and endings, and with D3 chose the arrangement, and but for magnetic metals and some other magnets set the film's thinning and inner displacements and each slab's far face, which DFT holds as they are. r²SCAN+rVV10 in our DFT code (PAW, 480 eV, dipole correction) relaxed up to 6 Å on each side of the interface, and the same atoms of each slab alone, for up to three pairs of endings. The values are those of the pair with the highest work of separation less the cost of its two cuts, which is the potential's less what the bare slabs gain in DFT. Band edges are those of the unstrained bulk crystals in HSE06, plus any spin–orbit shift from r²SCAN in VASP, lined up by the atoms' potentials in each slab's middle, and followed to the interface along any field there.", "check_against_measurements": {"summary": "The barriers were compared with published measurements on 249 pairs, whatever face was measured and with a pair's two barriers related by its measured gap, and were 0.45 eV off for electrons and 0.53 for holes (root mean square), with the largest misses on wide gaps. Their differences between two substrates under one metal beat predicting none, though for electrons only narrowly without the gaps of over 5 eV, but those between two metals on one substrate didn't: they were 0.44 eV off against 0.38, though 70% of those measured at 0.2 eV or more had the right sign. The works were compared with those of 62 pairs, mostly from liquid drops on ceramics or glass and then raised by 28% (the median by which the solid metals' calculated surface energies exceed their liquids' measured surface tensions), and were 0.76 J/m² too high on average, most of all on nitrides, SiC and diamond, and their differences were worse than predicting none (1.04 against 0.54 J/m²). The dipole is unchecked. Where two metals' barriers were calculated to differ by 0.65 eV or more, the measured difference was typically a third of that, so a ranking of metals is the calculation's, and may not hold in real contacts. The 25 electron barriers that were calculated at 0.6 eV or less, with 1.5 eV or more for holes, were 0.5 eV too low on average. About a fifth of the library was added after this comparison: most of its magnets, ordered alloys and semimetals, every crystal of over 24 atoms, and those with Pr, Nd or a noble gas. Eleven electron barriers with those metals, seven of them Cr's, were then 0.77 eV off, or 0.43 without Cr on BN, which was 2.2 eV too low. Three more were stopped unfinished.", "properties": {"electron barrier": {"bar": "missed, with an error in a change of substrate of 0.63 eV, against a bar of 0.40 and 1.31 for predicting no change", "least_change_taken_as_resolved": "0.65 eV"}, "hole barrier": {"bar": "missed, with an error in a change of substrate of 0.80 eV, against a bar of 0.40 and 1.71 for predicting no change", "least_change_taken_as_resolved": "0.8 eV"}}, "failed": {"a barrier's change between two metals on one substrate": "an error of 0.44 eV, against a bar of 0.40 and 0.38 for predicting no change", "work of separation": "an error in a change of 1.04 J/m², against a bar of 0.45 and 0.54 for predicting no change"}}, "known_limit": "Against measurements of liquid metals on crystals with a gap, this method's works of separation did worse than predicting no change. They are those of ideal, clean faces, and can be many times the measured ones, above all on diamond, SiC and nitrides.", "warnings": ["Nothing tests how far the two crystals would react in time, or whether this interface could be grown. Other faces, endings or oxygen contents can give very different values."], "caution": "Some of these results are doubtful; see the notes after them.", "substrate": {"formula": "CaMg2Sb2", "space_group": "P-3m1", "lattice_lengths_A": [4.652, 4.652, 7.538], "face": "(10-11)", "cells_in_the_ending": 1, "outer_planes_before_relaxing": "Mg, Sb at 0.7 Å, Ca at 1.1 Å, Sb at 1.4 Å", "on_the_relaxed_bare_face": "each element's outermost atom lies at a depth of 0.0 Å for Mg, 0.3 Å for Sb and 0.9 Å for Ca", "hse06_gap_eV": 1.17, "r2scan_rvv10_gap_without_spin_orbit_coupling_eV": 1.15, "spin_orbit_coupling_included": true, "bare_ionisation_energy_eV": 3.86, "bare_electron_affinity_eV": 2.68}, "film": {"formula": "PtSi", "space_group": "Pnma", "lattice_lengths_A": [5.611, 3.606, 5.932], "face": "(011)", "cells_in_the_ending": 1, "outer_planes_before_relaxing": "Si₂, Pt₂ at 0.9 Å, Pt₂ at 1.2 Å, Si₂ at 2.1 Å", "on_the_relaxed_bare_face": "each element's outermost atom lies at a depth of 0.0 Å for Si and 1.0 Å for Pt", "note": "The lattice lengths are the unstrained crystal's, and the bare levels the strained film's.", "bare_work_function_eV": 5.04}, "fit": "2 cells of PtSi(011) on 2 of CaMg₂Sb₂(10-11), with [1-11] along [2-1-1-3], in 79.5 Å² and 134 atoms; the film is strained by +4.9% and −2.7% in the plane and −0.6% along its normal", "values": {"electron_barrier_eV": 0.66, "hole_barrier_eV": 0.52, "work_of_separation_J_per_m2": 1.18, "shortest_distance_across_A": 2.57, "interface_dipole_eV": 1.7}, "standard_errors": {}, "definitions": {"electron_barrier_eV": "The substrate's conduction edge less the Fermi level.", "hole_barrier_eV": "The Fermi level less the substrate's valence edge.", "work_of_separation_J_per_m2": "The energy to part the interface into two relaxed slabs, with the film still strained.", "shortest_distance_across_A": "The shortest distance between an atom of the substrate and one of the film.", "interface_dipole_eV": "How far joining raises the film's levels against the substrate's, from where a common vacuum level puts them."}, "search": ["the learned potential PET-MAD, with D3's dispersion, relaxed 32 placings, and has a work of separation of 1.32 J/m² for this one", "CaMg₂Sb₂ ends, before relaxing and in one cell of its face, in Mg, Sb at 0.7 Å, Ca at 1.1 Å, Sb at 1.4 Å", "PtSi ends, before relaxing and in one cell of its face, in Si₂, Pt₂ at 0.9 Å, Pt₂ at 1.2 Å, Si₂ at 2.1 Å"], "other_endings": [], "bonding": "shortest distance across 2.57 Å (Pt–Mg, the film's atom first); contacts within 1.17 times their covalent radii and 0.7 Å of both atoms' shortest: Pt–Mg 5.0 per nm² at 2.57–3.18 Å, Si–Sb 3.8 per nm² at 2.58–2.67 Å, Si–Ca 2.5 per nm² at 2.98–3.20 Å, Pt–Ca 2.5 per nm² at 3.28–3.32 Å", "structure": {"cell_A": [[2.326, 8.547, 0.0], [-9.304, 0.0, 0.0], [0.0, 0.0, 50.4]], "symbols": "Mg Sb Ca Sb Mg Mg Sb Ca Sb Mg Mg Sb Ca Sb Mg Mg Sb Ca Sb Mg Mg Sb Ca Sb Mg Mg Sb Ca Sb Mg Mg Sb Ca Sb Mg Mg Sb Ca Sb Mg Mg Sb Ca Sb Mg Mg Sb Ca Sb Mg Mg Sb Ca Sb Mg Mg Sb Ca Sb Mg Mg Sb Ca Sb Mg Mg Sb Ca Sb Mg Si Si Pt Pt Pt Pt Si Si Si Si Pt Pt Pt Pt Si Si Si Si Pt Pt Pt Pt Si Si Si Si Pt Pt Pt Pt Si Si Si Si Pt Pt Pt Pt Si Si Si Si Pt Pt Pt Pt Si Si Si Si Pt Pt Pt Pt Si Si Si Si Pt Pt Pt Pt Si Si", "substrate_atoms": 70, "positions_from_the_learned_potential_A": [[-4.65, 2.03, 7.45], [-2.33, 3.49, 7.82], [-4.65, 5.76, 8.29], [-2.33, 7.97, 8.39], [-2.33, 0.82, 9.26], [-2.32, 3.86, 10.66], [-4.65, 5.33, 11.43], [-2.33, 7.62, 11.7], [-2.33, 1.32, 12.04], [-4.65, 2.77, 12.79], [-4.65, 5.78, 14.23], [-2.33, 7.23, 14.97], [-2.33, 0.95, 15.29], [-4.65, 3.22, 15.6], [-2.33, 4.67, 16.34], [-2.33, 7.68, 17.78], [-2.33, 0.58, 18.53], [-4.65, 2.85, 18.84], [-2.33, 5.12, 19.15], [-4.65, 6.57, 19.9], [-2.33, 1.03, 21.33], [-4.65, 2.48, 22.08], [-2.33, 4.75, 22.39], [-4.65, 7.02, 22.7], [-2.33, 8.47, 23.45], [-4.65, 2.93, 24.89], [-2.32, 4.41, 25.6], [-4.64, 6.65, 25.83], [-4.61, 0.34, 26.27], [-2.35, 1.86, 26.87], [-2.47, 4.83, 28.42], [-4.66, 6.53, 28.93], [-2.35, 8.3, 30.08], [-2.46, 2.25, 29.72], [-5.01, 4.69, 30.88], [-0.0, 2.03, 7.45], [-6.98, 3.49, 7.82], [-0.0, 5.76, 8.29], [-6.98, 7.97, 8.39], [-6.98, 0.82, 9.26], [-6.98, 3.86, 10.66], [-0.0, 5.33, 11.43], [-6.98, 7.62, 11.7], [-6.98, 1.32, 12.04], [0.0, 2.77, 12.79], [-0.0, 5.78, 14.23], [-6.98, 7.23, 14.97], [-6.98, 0.95, 15.29], [-0.0, 3.22, 15.6], [-6.98, 4.67, 16.34], [-6.98, 7.68, 17.78], [-6.98, 0.58, 18.53], [-0.0, 2.85, 18.84], [-6.98, 5.12, 19.15], [0.0, 6.57, 19.9], [-6.98, 1.03, 21.33], [0.0, 2.48, 22.08], [-6.98, 4.75, 22.39], [-0.0, 7.02, 22.7], [-6.98, 8.47, 23.45], [-0.0, 2.93, 24.89], [-7.0, 4.36, 25.65], [-0.02, 6.66, 25.91], [-0.02, 0.37, 26.29], [-6.92, 1.73, 26.94], [-6.91, 4.94, 28.39], [-0.07, 6.15, 29.3], [2.22, 8.54, 29.51], [-6.75, 2.35, 29.7], [0.1, 3.42, 30.51], [-2.44, 0.05, 42.94], [-0.06, 2.81, 42.95], [-4.78, 0.55, 42.15], [-0.12, 0.55, 42.13], [-2.33, 2.29, 41.95], [-7.0, 2.37, 41.93], [-4.65, 2.79, 41.2], [-1.28, 4.36, 41.21], [-1.02, 1.16, 40.02], [-2.03, 8.1, 40.03], [-3.31, 1.6, 39.16], [-7.97, 1.6, 39.16], [-0.9, 3.4, 38.94], [-5.49, 3.39, 38.92], [-3.16, 3.86, 38.06], [-5.59, 1.12, 38.07], [0.53, 2.23, 36.97], [-2.84, 0.67, 36.96], [-1.73, 2.7, 36.1], [-0.62, 6.97, 36.1], [-5.16, 0.2, 35.89], [-3.97, 4.48, 35.9], [-1.63, 4.95, 35.04], [-4.05, 2.22, 35.1], [-1.43, 7.53, 33.8], [-1.37, 1.73, 33.83], [-3.72, 8.1, 33.04], [0.91, 7.99, 33.1], [-3.7, 1.25, 32.93], [-2.55, 5.54, 32.88], [-6.02, 1.8, 32.15], [-2.58, 3.28, 32.1], [-5.93, 4.32, 42.94], [-3.55, 7.09, 42.95], [1.04, 4.82, 42.15], [-3.61, 4.82, 42.13], [-5.82, 6.57, 41.95], [-1.18, 6.65, 41.93], [1.17, 7.06, 41.2], [-7.1, 0.09, 41.21], [-4.51, 5.43, 40.02], [-7.84, 3.83, 40.03], [-6.8, 5.88, 39.16], [-2.16, 5.88, 39.16], [-4.39, 7.67, 38.94], [0.33, 7.66, 38.92], [-6.65, 8.13, 38.06], [0.22, 5.39, 38.07], [-2.96, 6.5, 36.97], [-6.36, 4.96, 36.96], [-5.23, 6.97, 36.12], [-6.43, 2.71, 36.14], [0.64, 4.47, 35.88], [-0.48, 0.21, 35.89], [-7.42, 0.66, 35.07], [1.71, 6.53, 35.03], [-7.32, 3.29, 33.89], [-4.83, 6.06, 33.87], [-0.27, 3.83, 33.09], [-4.94, 3.73, 33.24], [-7.12, 5.52, 32.88], [-8.37, 1.24, 32.97], [-0.11, 6.03, 31.98], [-5.98, 7.54, 32.06]], "relaxed_positions_A": [[-4.65, 2.03, 7.45], [-2.33, 3.49, 7.82], [-4.65, 5.76, 8.29], [-2.33, 7.97, 8.39], [-2.33, 0.82, 9.26], [-2.32, 3.86, 10.66], [-4.65, 5.33, 11.43], [-2.33, 7.62, 11.7], [-2.33, 1.32, 12.04], [-4.65, 2.77, 12.79], [-4.65, 5.78, 14.23], [-2.33, 7.23, 14.97], [-2.33, 0.95, 15.29], [-4.65, 3.22, 15.6], [-2.33, 4.67, 16.34], [-2.33, 7.68, 17.78], [-2.33, 0.58, 18.53], [-4.65, 2.85, 18.84], [-2.33, 5.12, 19.15], [-4.65, 6.57, 19.9], [-2.33, 1.03, 21.33], [-4.65, 2.48, 22.08], [-2.33, 4.75, 22.39], [-4.65, 7.02, 22.7], [-2.33, 8.47, 23.45], [-4.65, 2.93, 24.89], [-2.31, 4.41, 25.61], [-4.64, 6.66, 25.85], [-4.61, 0.33, 26.24], [-2.36, 1.85, 26.89], [-2.42, 4.88, 28.44], [-4.59, 6.61, 28.95], [-2.23, 8.32, 30.18], [-2.33, 2.3, 29.72], [-4.98, 4.8, 30.95], [-0.0, 2.03, 7.45], [-6.98, 3.49, 7.82], [-0.0, 5.76, 8.29], [-6.98, 7.97, 8.39], [-6.98, 0.82, 9.26], [-6.98, 3.86, 10.66], [-0.0, 5.33, 11.43], [-6.98, 7.62, 11.7], [-6.98, 1.32, 12.04], [0.0, 2.77, 12.79], [0.0, 5.78, 14.23], [-6.98, 7.23, 14.97], [-6.98, 0.95, 15.29], [0.0, 3.22, 15.6], [-6.98, 4.67, 16.34], [-6.98, 7.68, 17.78], [-6.98, 0.58, 18.53], [0.0, 2.85, 18.84], [-6.98, 5.12, 19.15], [0.0, 6.57, 19.9], [-6.98, 1.03, 21.33], [0.0, 2.48, 22.08], [-6.98, 4.75, 22.39], [0.0, 7.02, 22.7], [-6.98, 8.47, 23.45], [0.0, 2.93, 24.89], [-6.99, 4.35, 25.67], [-0.01, 6.66, 25.92], [-0.02, 0.38, 26.27], [-6.91, 1.71, 26.96], [-6.83, 4.99, 28.41], [0.0, 6.19, 29.34], [2.3, 8.59, 29.5], [-6.63, 2.4, 29.7], [0.2, 3.44, 30.56], [-2.49, 0.01, 43.0], [-0.11, 2.78, 43.01], [-4.82, 0.51, 42.21], [-0.17, 0.51, 42.19], [-2.38, 2.26, 42.01], [-7.05, 2.34, 41.99], [-4.7, 2.75, 41.26], [-1.33, 4.33, 41.27], [-1.07, 1.12, 40.08], [-2.08, 8.07, 40.09], [-3.36, 1.57, 39.23], [-8.02, 1.57, 39.23], [-0.95, 3.36, 39.0], [-5.54, 3.35, 38.98], [-3.21, 3.82, 38.12], [-5.64, 1.08, 38.14], [0.51, 2.2, 37.02], [-2.86, 0.65, 37.03], [-1.74, 2.67, 36.16], [-0.64, 6.97, 36.15], [-5.2, 0.18, 35.93], [-3.99, 4.45, 35.93], [-1.65, 4.93, 35.07], [-4.08, 2.2, 35.16], [-1.48, 7.51, 33.86], [-1.39, 1.73, 33.88], [-3.75, 8.07, 33.12], [0.85, 7.99, 33.17], [-3.73, 1.25, 32.99], [-2.55, 5.51, 32.89], [-6.04, 1.79, 32.17], [-2.6, 3.25, 32.11], [-5.98, 4.28, 43.0], [-3.6, 7.05, 43.01], [0.99, 4.78, 42.21], [-3.66, 4.79, 42.19], [-5.87, 6.53, 42.01], [-1.23, 6.61, 41.99], [1.12, 7.02, 41.26], [-7.15, 0.05, 41.27], [-4.56, 5.39, 40.08], [-7.89, 3.8, 40.09], [-6.85, 5.84, 39.23], [-2.21, 5.84, 39.23], [-4.44, 7.63, 39.0], [0.28, 7.63, 38.98], [-6.7, 8.1, 38.12], [0.17, 5.36, 38.14], [-2.97, 6.48, 37.02], [-6.37, 4.92, 37.03], [-5.24, 6.94, 36.21], [-6.47, 2.69, 36.2], [0.61, 4.46, 35.92], [-0.51, 0.18, 35.94], [-7.46, 0.63, 35.09], [1.7, 6.51, 35.08], [-7.34, 3.27, 33.94], [-4.85, 6.03, 33.94], [-0.28, 3.81, 33.13], [-4.98, 3.72, 33.28], [-7.16, 5.52, 32.94], [-8.38, 1.21, 32.96], [-0.14, 6.03, 32.0], [-6.04, 7.51, 32.1]], "largest_force_eV_per_A": 0.059}, "notes_on_the_results": {"warnings": ["The joined cell has rearranged, moving an atom of Mg in CaMg₂Sb₂ by 1.2 Å, and another search could end elsewhere."]}, "run_times": ["structure search with the learned potential PET-MAD and D3 (134 atoms): 189 s on 16 vCPUs (Intel Xeon).", "r²SCAN+rVV10 potentials and edges of a bulk crystal in our DFT code (5 atoms): 6 s on 16 vCPUs (Intel Xeon).", "HSE06 band edges of a bulk crystal in our DFT code (5 atoms): 7 s on 16 vCPUs (AMD EPYC).", "r²SCAN+rVV10 relaxation of a slab in our DFT code, 3 runs (64 to 134 atoms): 56 to 371 s each on 16 vCPUs (Intel Xeon).", "r²SCAN+rVV10 single point of a slab in our DFT code, 3 runs (64 to 134 atoms): 59 to 358 s each on 16 vCPUs (Intel Xeon)."]}